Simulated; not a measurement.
{"material": "P-43m Cu₃VS₄(100) on Cmc2₁ Bi₂SiO₅(100)", "family": "junctions of semiconductors and insulators", "design": {"substrate": "Bi2SiO5", "film": "Cu3VS4", "fit": 1}, "method": "One abrupt interface between two stoichiometric slabs in vacuum, at 0 K, with the film strained to the substrate. Indices are on the axes of each space group's standard setting. Each crystal was relaxed beforehand in r²SCAN+rVV10 in VASP. The learned potential PET-MAD ranked its faces and endings, and with D3 chose the arrangement, and but for magnetic metals and some other magnets set the film's thinning and inner displacements and each slab's far face, which DFT holds as they are. r²SCAN+rVV10 in our DFT code (PAW, 480 eV, dipole correction) relaxed up to 6 Å on each side of the interface, and the same atoms of each slab alone, for up to three pairs of endings. The values are those of the pair with the highest work of separation less the cost of its two cuts, which is the potential's less what the bare slabs gain in DFT. That pair's bare film is then compared, by its shape, with a table, made once beforehand, of the substrates that this library's calculations relaxed for the same cut of its face. Here the most like of them lies clearly above the lowest in a cell that tiles this one, of those with no more paired anions. So the film is also started from that lowest slab, strained to fit, and relaxed and run in the same way as the search's. It ends 0.25 J/m² lower, so the work of separation, the film's bare levels and the dipole are that film's. The field that carries the film's band edges to the interface in the joined cell is still fitted with the search's own film. Band edges are those of the unstrained bulk crystals in HSE06, plus any spin–orbit shift, lined up by the atoms' potentials in each slab's middle, and followed to the interface along any field there. The spin–orbit shifts of Bi₂SiO₅ are HSE06's own, on that build. They're how far the whole zone's edges move, against the mean potential, when the coupling is turned on. The spin–orbit shifts of Cu₃VS₄ are from r²SCAN in VASP.", "check_against_measurements": {"summary": "The valence offsets were compared with published measurements on 103 pairs, whatever face was measured, and the conduction offsets on 40, many of them derived from measured gaps. They were 0.91 and 0.93 eV off (root mean square). Half of the valence offsets were within 0.38 eV, but 19 missed by over 1 eV, and the worst by 3.9 eV. Sorted afterwards, those with a face that is said to be made neutral by a partly filled plane, or with a warning of a field, did no better than predicting no change, and those with a gap of over 6 eV were about 1.2 eV off. The work and the dipole are unchecked. About a fifth of the library was added after this comparison: most of its magnets, ordered alloys and semimetals, every crystal of over 24 atoms, and those with Pr, Nd or a noble gas.", "properties": {"valence offset": {"bar": "missed, with a mean error in a change of 0.92 eV, against a bar of 0.35 and 1.76 for predicting no change", "least_change_taken_as_resolved": "0.95 eV"}, "conduction offset": {"bar": "missed, with a mean error in a change of 0.70 eV, against a bar of 0.35 and 1.42 for predicting no change", "least_change_taken_as_resolved": "0.95 eV"}}}, "known_limit": "Our DFT code often warns that a k-mesh, which is shifted off Γ, lacks the crystal's symmetry. For 107 bulk crystals with that warning, the HSE06 gaps were within 0.1 eV of VASP's. Its effect on the slabs is untested.", "warnings": ["Nothing tests how far the two crystals would react in time, or whether this interface could be grown. Other faces, endings or oxygen contents can give very different values."], "caution": "Some of these results are doubtful; see the notes after them.", "substrate": {"formula": "Bi2SiO5", "space_group": "Cmc2_1", "lattice_lengths_A": [15.134, 5.467, 5.31], "face": "(100)", "cells_in_the_ending": 1, "outer_planes_before_relaxing": "O₂, Bi₂ at 1.3 Å, O₂ at 2.4 Å (the cut goes through a plane of O₄, and leaves it partly filled, with O₂)", "on_the_relaxed_bare_face": "each element's outermost atom lies at a depth of 0.0 Å for O, 0.1 Å for Bi and 3.5 Å for Si", "hse06_gap_eV": 3.65, "r2scan_rvv10_gap_without_spin_orbit_coupling_eV": 3.26, "spin_orbit_coupling_included": true, "bare_ionisation_energy_eV": 6.61, "bare_electron_affinity_eV": 2.96}, "film": {"formula": "Cu3VS4", "space_group": "P-43m", "lattice_lengths_A": [5.342, 5.342, 5.342], "face": "(100)", "cells_in_the_ending": 2, "outer_planes_before_relaxing": "Cu, S₄ at 1.4 Å, Cu₄V₂ at 2.7 Å", "on_the_relaxed_bare_face": "each element's outermost atom lies at a depth of 0.0 Å for S, 1.2 Å for Cu and 1.3 Å for V", "note": "The lattice lengths are the unstrained crystal's, and the bare levels the strained film's.", "hse06_gap_eV": 2.0, "r2scan_rvv10_gap_without_spin_orbit_coupling_eV": 1.19, "spin_orbit_coupling_included": true, "bare_ionisation_energy_eV": 6.41, "bare_electron_affinity_eV": 4.41}, "fit": "2 cells of Cu₃VS₄(100) on 2 of Bi₂SiO₅(100), with [011] along [01-1], in 58.1 Å² and 176 atoms; the film is strained by +2.3% and −0.6% in the plane and −0.2% along its normal", "values": {"valence_offset_eV": 1.81, "conduction_offset_eV": 0.16, "work_of_separation_J_per_m2": 0.55, "shortest_distance_across_A": 1.85, "interface_dipole_eV": 1.61, "alignment": "staggered (type II), with the lower conduction edge in Bi₂SiO₅ and the higher valence edge in Cu₃VS₄"}, "standard_errors": {}, "definitions": {"valence_offset_eV": "The film's valence edge less the substrate's.", "conduction_offset_eV": "The film's conduction edge less the substrate's.", "work_of_separation_J_per_m2": "The energy to part the interface into two relaxed slabs, with the film still strained.", "shortest_distance_across_A": "The shortest distance between an atom of the substrate and one of the film.", "interface_dipole_eV": "How far joining raises the film's levels against the substrate's, from where a common vacuum level puts them."}, "search": ["the learned potential PET-MAD, with D3's dispersion, relaxed 32 placings, and has a work of separation of 0.81 J/m² for this one, against its own bare slabs", "Bi₂SiO₅ ends, before relaxing and in one cell of its face, in O₂, Bi₂ at 1.3 Å, O₂ at 2.4 Å (the cut goes through a plane of O₄, and leaves it partly filled, with O₂)", "Cu₃VS₄(100) is made neutral by a partly filled outer plane, and ends, before relaxing and in 2 cells of its face, in Cu, S₄ at 1.4 Å, Cu₄V₂ at 2.7 Å"], "other_endings": [], "bonding": "shortest distance across 1.85 Å (Cu–O, the film's atom first); contacts within 1.17 times their covalent radii and 0.7 Å of both atoms' shortest: Cu–O 1.7 per nm² at 1.85 Å", "structure": {"cell_A": [[5.31, 5.467, 0.0], [-5.31, 5.467, 0.0], [0.0, 0.0, 64.0]], "symbols": "O O Bi Bi O O Si Si O O O O Bi Bi O O O O Bi Bi O O Si Si O O O O Bi Bi O O O O Bi Bi O O Si Si O O O O Bi Bi O O O O Bi Bi O O Si Si O O O O Bi Bi O O O O Bi Bi O O Si Si O O O O Bi Bi O O O O Bi Bi O O Si Si O O O O Bi Bi O O Cu S S S S Cu Cu V Cu Cu V S S S S Cu Cu S S S S Cu Cu V Cu Cu V S S S S Cu Cu S S S S Cu Cu V Cu Cu V S S S S Cu Cu S S S S Cu Cu V Cu Cu V S S S S Cu Cu S S S S Cu Cu V Cu Cu V S S S S Cu", "substrate_atoms": 96, "positions_from_the_learned_potential_A": [[1.68, 4.93, 6.95], [-0.98, 6.01, 6.95], [-0.08, 4.47, 7.94], [-2.73, 6.46, 7.94], [3.15, 4.85, 9.38], [0.5, 0.62, 9.38], [0.27, 1.76, 10.5], [2.92, 3.71, 10.5], [-1.17, 8.04, 10.28], [1.48, 2.9, 10.28], [0.34, 1.19, 12.0], [2.99, 4.29, 12.0], [-2.63, 6.68, 13.01], [0.02, 4.26, 13.01], [-1.2, 5.52, 14.3], [1.45, 5.41, 14.3], [1.45, 2.68, 14.31], [-1.2, 8.25, 14.31], [0.02, 1.52, 15.59], [2.68, 3.94, 15.59], [-2.26, 7.25, 16.7], [0.39, 3.68, 16.7], [0.28, 4.49, 18.09], [-2.37, 6.45, 18.09], [4.18, 5.34, 18.09], [-3.79, 5.6, 18.09], [0.39, 3.68, 19.48], [-2.26, 7.25, 19.48], [2.68, 3.94, 20.58], [0.02, 1.52, 20.58], [-1.2, 8.25, 21.86], [1.45, 2.68, 21.86], [1.45, 5.41, 21.88], [-1.2, 5.52, 21.88], [0.02, 4.26, 23.16], [-2.63, 6.68, 23.16], [2.98, 4.35, 24.14], [0.33, 1.01, 24.24], [0.24, 1.76, 25.67], [2.91, 3.71, 25.61], [-1.06, 8.28, 25.86], [1.6, 2.72, 25.78], [0.2, 0.83, 26.98], [2.76, 4.83, 26.77], [-3.05, 5.89, 28.27], [0.36, 4.63, 27.87], [-1.15, 5.3, 29.21], [1.77, 5.26, 29.29], [-3.63, 4.93, 6.95], [4.33, 6.01, 6.95], [-0.08, 9.94, 7.94], [2.58, 6.46, 7.94], [-2.16, 4.85, 9.38], [0.5, 6.09, 9.38], [0.27, 7.23, 10.5], [-2.39, 3.71, 10.5], [-1.17, 2.57, 10.28], [1.48, 8.37, 10.28], [0.34, 6.65, 12.0], [-2.32, 4.29, 12.0], [2.68, 6.68, 13.01], [0.02, 9.72, 13.01], [4.11, 5.52, 14.3], [-3.86, 5.41, 14.3], [1.45, 8.15, 14.31], [-1.2, 2.79, 14.31], [0.02, 6.99, 15.59], [-2.63, 3.94, 15.59], [3.05, 7.25, 16.7], [0.39, 9.15, 16.7], [0.28, 9.95, 18.09], [2.94, 6.45, 18.09], [-1.13, 5.34, 18.09], [1.52, 5.6, 18.09], [0.39, 9.15, 19.48], [3.05, 7.25, 19.48], [-2.63, 3.94, 20.58], [0.02, 6.99, 20.58], [-1.2, 2.79, 21.86], [1.45, 8.15, 21.86], [-3.86, 5.41, 21.88], [4.11, 5.52, 21.88], [0.02, 9.72, 23.16], [2.68, 6.68, 23.16], [-2.3, 4.4, 24.06], [0.43, 6.47, 24.57], [0.35, 7.44, 25.84], [-2.32, 3.82, 25.56], [-1.06, 2.77, 25.67], [1.58, 8.53, 25.79], [0.46, 6.75, 27.33], [-2.06, 5.02, 26.61], [1.36, 7.64, 29.35], [3.86, 5.46, 28.52], [3.3, 7.49, 28.62], [1.21, 9.68, 28.76], [-1.0, 9.7, 57.05], [0.29, 8.39, 55.88], [3.03, 5.56, 55.88], [0.26, 2.96, 55.91], [-2.24, 5.51, 55.91], [-1.03, 6.96, 54.62], [-3.64, 4.29, 54.62], [-0.99, 9.71, 54.57], [-0.95, 1.51, 54.63], [1.66, 4.2, 54.63], [-0.99, 4.24, 54.68], [-5.05, 5.53, 53.33], [-2.25, 8.42, 53.34], [0.27, 5.53, 53.38], [-2.26, 2.95, 53.38], [-1.0, 9.71, 51.94], [-0.99, 4.24, 51.97], [0.26, 8.41, 50.56], [3.05, 5.53, 50.56], [0.26, 2.94, 50.56], [-2.26, 5.53, 50.56], [-1.0, 6.97, 49.29], [-3.65, 4.23, 49.29], [-1.0, 9.7, 49.29], [-1.0, 1.5, 49.29], [1.66, 4.23, 49.29], [-1.0, 4.24, 49.29], [-5.04, 5.53, 48.02], [-2.26, 8.41, 48.02], [0.27, 5.53, 48.02], [-2.26, 2.94, 48.02], [-1.0, 9.7, 46.62], [-1.0, 4.24, 46.62], [0.26, 8.41, 45.23], [3.05, 5.53, 45.22], [0.26, 2.94, 45.23], [-2.26, 5.53, 45.22], [-1.0, 6.97, 43.96], [-3.65, 4.23, 43.96], [-1.0, 9.7, 43.96], [-1.0, 1.5, 43.96], [1.66, 4.23, 43.96], [-1.0, 4.24, 43.96], [-5.04, 5.53, 42.69], [-2.26, 8.41, 42.69], [0.27, 5.53, 42.69], [-2.26, 2.94, 42.69], [-1.0, 9.7, 41.29], [-1.0, 4.24, 41.29], [0.26, 8.41, 39.9], [3.05, 5.53, 39.89], [0.26, 2.94, 39.9], [-2.26, 5.53, 39.89], [-1.0, 6.97, 38.63], [-3.65, 4.23, 38.63], [-1.0, 9.7, 38.63], [-1.0, 1.5, 38.63], [1.66, 4.23, 38.63], [-1.0, 4.24, 38.63], [-5.04, 5.53, 37.36], [-2.26, 8.41, 37.36], [0.27, 5.53, 37.36], [-2.26, 2.94, 37.36], [-0.99, 9.71, 35.93], [-1.0, 4.23, 35.98], [0.27, 8.45, 34.52], [3.06, 5.52, 34.52], [0.25, 2.91, 34.59], [-2.28, 5.52, 34.6], [-1.06, 7.0, 33.34], [-3.66, 4.31, 33.25], [-1.0, 9.71, 33.21], [-0.96, 1.49, 33.26], [1.68, 4.15, 33.32], [-0.99, 4.24, 33.36], [-5.09, 5.52, 31.94], [-2.24, 8.41, 31.98], [0.3, 5.56, 32.18], [-2.25, 2.96, 32.02], [-1.18, 4.49, 30.87]], "relaxed_positions_A": [[1.68, 4.93, 6.95], [-0.98, 6.01, 6.95], [-0.08, 4.47, 7.94], [-2.73, 6.46, 7.94], [3.15, 4.85, 9.38], [0.5, 0.62, 9.38], [0.27, 1.76, 10.5], [2.92, 3.71, 10.5], [-1.17, 8.04, 10.28], [1.48, 2.9, 10.28], [0.34, 1.19, 12.0], [2.99, 4.29, 12.0], [-2.63, 6.68, 13.01], [0.02, 4.26, 13.01], [-1.2, 5.52, 14.3], [1.45, 5.41, 14.3], [1.45, 2.68, 14.31], [-1.2, 8.25, 14.31], [0.02, 1.52, 15.59], [2.68, 3.94, 15.59], [-2.26, 7.25, 16.7], [0.39, 3.68, 16.7], [0.28, 4.49, 18.09], [-2.37, 6.45, 18.09], [4.18, 5.34, 18.09], [-3.79, 5.6, 18.09], [0.39, 3.68, 19.48], [-2.26, 7.25, 19.48], [2.68, 3.94, 20.58], [0.02, 1.52, 20.58], [-1.2, 8.25, 21.86], [1.45, 2.68, 21.86], [1.45, 5.41, 21.88], [-1.2, 5.52, 21.88], [0.02, 4.26, 23.16], [-2.63, 6.68, 23.16], [2.97, 4.35, 24.12], [0.32, 1.0, 24.23], [0.24, 1.75, 25.65], [2.91, 3.71, 25.59], [-1.05, 8.27, 25.82], [1.6, 2.71, 25.75], [0.19, 0.82, 26.96], [2.75, 4.82, 26.75], [-3.06, 5.87, 28.25], [0.35, 4.64, 27.87], [-1.17, 5.28, 29.19], [1.76, 5.25, 29.27], [-3.63, 4.93, 6.95], [4.33, 6.01, 6.95], [-0.08, 9.94, 7.94], [2.58, 6.46, 7.94], [-2.16, 4.85, 9.38], [0.5, 6.09, 9.38], [0.27, 7.23, 10.5], [-2.39, 3.71, 10.5], [-1.17, 2.57, 10.28], [1.48, 8.37, 10.28], [0.34, 6.65, 12.0], [-2.32, 4.29, 12.0], [2.68, 6.68, 13.01], [0.02, 9.72, 13.01], [4.11, 5.52, 14.3], [-3.86, 5.41, 14.3], [1.45, 8.15, 14.31], [-1.2, 2.79, 14.31], [0.02, 6.99, 15.59], [-2.63, 3.94, 15.59], [3.05, 7.25, 16.7], [0.39, 9.15, 16.7], [0.28, 9.95, 18.09], [2.94, 6.45, 18.09], [-1.13, 5.34, 18.09], [1.52, 5.6, 18.09], [0.39, 9.15, 19.48], [3.05, 7.25, 19.48], [-2.63, 3.94, 20.58], [0.02, 6.99, 20.58], [-1.2, 2.79, 21.86], [1.45, 8.15, 21.86], [-3.86, 5.41, 21.88], [4.11, 5.52, 21.88], [0.02, 9.72, 23.16], [2.68, 6.68, 23.16], [-2.31, 4.39, 24.03], [0.43, 6.45, 24.55], [0.35, 7.43, 25.83], [-2.33, 3.81, 25.54], [-1.05, 2.78, 25.64], [1.58, 8.5, 25.76], [0.44, 6.74, 27.32], [-2.08, 5.02, 26.58], [1.38, 7.64, 29.38], [3.85, 5.45, 28.5], [3.28, 7.47, 28.59], [1.2, 9.66, 28.71], [-1.0, 9.71, 57.04], [0.29, 8.39, 55.87], [3.03, 5.56, 55.87], [0.25, 2.96, 55.9], [-2.24, 5.52, 55.9], [-1.04, 6.97, 54.61], [-3.65, 4.29, 54.61], [-1.0, 9.71, 54.56], [-0.96, 1.52, 54.62], [1.65, 4.21, 54.62], [-1.0, 4.24, 54.67], [-5.05, 5.53, 53.32], [-2.26, 8.42, 53.33], [0.26, 5.53, 53.37], [-2.26, 2.95, 53.37], [-1.0, 9.71, 51.93], [-1.0, 4.24, 51.96], [0.26, 8.41, 50.55], [3.04, 5.53, 50.55], [0.26, 2.95, 50.55], [-2.27, 5.53, 50.55], [-1.01, 6.97, 49.28], [-3.66, 4.24, 49.28], [-1.0, 9.71, 49.28], [-1.01, 1.51, 49.28], [1.66, 4.24, 49.28], [-1.0, 4.24, 49.28], [-5.05, 5.53, 48.01], [-2.26, 8.41, 48.01], [0.26, 5.53, 48.01], [-2.26, 2.95, 48.01], [-1.0, 9.71, 46.61], [-1.0, 4.24, 46.61], [0.26, 8.41, 45.22], [3.04, 5.53, 45.21], [0.26, 2.95, 45.22], [-2.27, 5.53, 45.21], [-1.01, 6.97, 43.95], [-3.66, 4.24, 43.95], [-1.0, 9.71, 43.95], [-1.01, 1.51, 43.95], [1.66, 4.24, 43.95], [-1.0, 4.24, 43.95], [-5.05, 5.53, 42.68], [-2.26, 8.41, 42.68], [0.26, 5.53, 42.68], [-2.26, 2.95, 42.68], [-1.0, 9.71, 41.28], [-1.0, 4.24, 41.28], [0.26, 8.41, 39.88], [3.04, 5.53, 39.88], [0.26, 2.95, 39.88], [-2.27, 5.53, 39.88], [-1.01, 6.97, 38.62], [-3.66, 4.24, 38.62], [-1.0, 9.71, 38.62], [-1.01, 1.51, 38.62], [1.66, 4.24, 38.62], [-1.0, 4.24, 38.62], [-5.05, 5.53, 37.35], [-2.26, 8.41, 37.35], [0.26, 5.53, 37.35], [-2.26, 2.95, 37.35], [-1.0, 9.72, 35.93], [-1.0, 4.23, 35.98], [0.27, 8.46, 34.52], [3.05, 5.53, 34.52], [0.25, 2.91, 34.59], [-2.28, 5.53, 34.61], [-1.05, 7.01, 33.35], [-3.67, 4.32, 33.26], [-1.0, 9.72, 33.21], [-0.98, 1.5, 33.26], [1.68, 4.16, 33.32], [-0.99, 4.25, 33.36], [-5.07, 5.55, 31.95], [-2.24, 8.41, 31.99], [0.29, 5.57, 32.17], [-2.27, 2.99, 32.01], [-1.17, 4.5, 30.87]], "largest_force_eV_per_A": 0.067}, "notes_on_the_results": {"warnings": ["Bi₂SiO₅'s bare levels, and so the dipole, are those of its partly filled plane, and may be far from a real surface's. So may the line-up, where the crystals hardly bond.", "Cu₃VS₄'s bare levels, and so the dipole, are those of its partly filled plane, and may be far from a real surface's. So may the line-up, where the crystals hardly bond.", "The joined cell has rearranged, moving an atom of O in Bi₂SiO₅ by 2.3 Å, and another search could end elsewhere.", "Alone, the slab of Bi₂SiO₅ has rearranged, moving an atom of O by 2.3 Å, much as in the joined cell. Its bare levels are that slab's, and the work is measured against it.", "Alone, the slab of Cu₃VS₄ has rearranged, moving an atom of Cu by 3.8 Å. Its bare levels are that slab's, and the work is measured against it.", "The joined cell is the search's own, and wasn't started again from the lower bare film, so it may not be the lowest. A lower one would have a higher work, and could have another line-up and dipole.", "The comparison with measurements had each search's own bare slabs and joined cell, so it doesn't test a work that is found this way.", "The comparison with measurements had no search of the whole zone, and took every spin–orbit shift from r²SCAN, so it doesn't test how the edges of Bi₂SiO₅ are found here."]}, "run_times": ["structure search with the learned potential PET-MAD and D3 (176 atoms): 470 s on 16 vCPUs (Intel Xeon).", "r²SCAN+rVV10 potentials and edges of a bulk crystal in our DFT code, 2 runs (8 to 16 atoms): 6 to 8 s each on 16 vCPUs (AMD EPYC).", "HSE06 band edges of a bulk crystal in our DFT code, 2 runs (8 to 16 atoms): 13 to 21 s each on 16 vCPUs (AMD EPYC).", "r²SCAN+rVV10 relaxation of a slab in our DFT code, 3 runs (80 to 176 atoms): 75 to 970 s each on 16 vCPUs (Intel Xeon).", "r²SCAN+rVV10 single point of a slab in our DFT code (176 atoms): 421 s on 60 vCPUs (Intel Xeon).", "r²SCAN+rVV10 single point of a slab in our DFT code, 2 runs (80 to 96 atoms): 58 to 72 s each on 16 vCPUs (AMD EPYC).", "r²SCAN+rVV10 relaxation of the film that starts from the table's slab in our DFT code (80 atoms): 60 s on 16 vCPUs (Intel Xeon).", "r²SCAN+rVV10 single point of the film that starts from the table's slab in our DFT code (80 atoms): 157 s on 16 vCPUs (Intel Xeon).", "HSE06 band edges of Bi₂SiO₅, at listed points and over the zone, in our DFT code (16 atoms): 19 s on 16 vCPUs (AMD EPYC).", "HSE06 band edges of Bi₂SiO₅ over the zone, without and with spin–orbit coupling, each started from r²SCAN, in our DFT code (16 atoms): 125 s on 16 vCPUs (Intel Xeon).", "HSE06 band edges of Cu₃VS₄, at listed points and over the zone, in our DFT code (8 atoms): 15 s on 16 vCPUs (Intel Xeon)."]}